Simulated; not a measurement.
{"series": "The (111) films of RuAl (CsCl type) with both faces ending in Al, with Cl on the upper face", "what_changes": "the thickness", "about": "These values are gathered from the members' own records, and the series may have further members that aren't given here. A pair of members is compared in the methods that have both. The methods disagree on it if two put it in opposite orders, each by more than any stated margin, and it's otherwise too close to tell if one is within that margin. Signs are counted likewise. A percentage is null where the mean size is within the margin. Agreement between methods doesn't show that they're right.", "quantities": [{"quantity": "the ballistic conductance per area along [10-1], in 1/(fΩ m²)", "methods_and_checks": ["Plane-wave DFT in VASP, for perfect, free-standing cuts through the crystal, relaxed in r²SCAN, and scaled to each other method's lattice. The cover has one atom in each repeat of the bare film, or 6.5 per nm². It's perfectly ordered, so it changes the bands but scatters nothing. Its atoms lie 4.2 Å apart, in rows that are 3.7 Å apart and run at 0° to [10-1] and 90° to [1-21]. Sizes are nominal. The ballistic conductance counts the open channels at 300 K, and isn't a resistivity. It hasn't been checked against measurements."], "members": [{"member": "0.78 nm, of Al5Ru4Cl", "r²SCAN": 0.661, "PBEsol": 0.656, "RPBE": 0.644}, {"member": "1.12 nm, of Al7Ru6Cl", "r²SCAN": 0.76, "PBEsol": 0.76, "RPBE": 0.74}], "agreement": {"margin": 0.04, "all methods": {"on_each_member's_sign": {"agree": 2, "disagree": 0}, "on_each_pair's_order": {"agree": 1, "disagree": 0}}, "PBEsol against r²SCAN": {"on_each_member's_sign": {"agree": 2, "disagree": 0}, "on_each_pair's_order": {"agree": 1, "disagree": 0}, "mean_difference": -0.0025, "mean_absolute_difference_as_percent_of_the_mean_size": 0.4, "mean_absolute_difference_in_changes_between_members_as_percent_of_their_mean_size": 5.1}, "RPBE against r²SCAN": {"on_each_member's_sign": {"agree": 2, "disagree": 0}, "on_each_pair's_order": {"agree": 1, "disagree": 0}, "mean_difference": -0.0185, "mean_absolute_difference_as_percent_of_the_mean_size": 2.6, "mean_absolute_difference_in_changes_between_members_as_percent_of_their_mean_size": 3.0}}}, {"quantity": "the ballistic conductance per area along [1-21], in 1/(fΩ m²)", "methods_and_checks": ["Plane-wave DFT in VASP, for perfect, free-standing cuts through the crystal, relaxed in r²SCAN, and scaled to each other method's lattice. The cover has one atom in each repeat of the bare film, or 6.5 per nm². It's perfectly ordered, so it changes the bands but scatters nothing. Its atoms lie 4.2 Å apart, in rows that are 3.7 Å apart and run at 0° to [10-1] and 90° to [1-21]. Sizes are nominal. The ballistic conductance counts the open channels at 300 K, and isn't a resistivity. It hasn't been checked against measurements."], "members": [{"member": "0.78 nm, of Al5Ru4Cl", "r²SCAN": 0.528, "PBEsol": 0.528, "RPBE": 0.52}, {"member": "1.12 nm, of Al7Ru6Cl", "r²SCAN": 0.804, "PBEsol": 0.809, "RPBE": 0.782}], "agreement": {"margin": 0.04, "all methods": {"on_each_member's_sign": {"agree": 2, "disagree": 0}, "on_each_pair's_order": {"agree": 1, "disagree": 0}}, "PBEsol against r²SCAN": {"on_each_member's_sign": {"agree": 2, "disagree": 0}, "on_each_pair's_order": {"agree": 1, "disagree": 0}, "mean_difference": 0.0025, "mean_absolute_difference_as_percent_of_the_mean_size": 0.4, "mean_absolute_difference_in_changes_between_members_as_percent_of_their_mean_size": 1.8}, "RPBE against r²SCAN": {"on_each_member's_sign": {"agree": 2, "disagree": 0}, "on_each_pair's_order": {"agree": 1, "disagree": 0}, "mean_difference": -0.015, "mean_absolute_difference_as_percent_of_the_mean_size": 2.3, "mean_absolute_difference_in_changes_between_members_as_percent_of_their_mean_size": 5.1}}}, {"quantity": "the adsorption energy over half a molecule, in eV", "methods_and_checks": ["Plane-wave DFT in VASP, for perfect, free-standing cuts through the crystal, relaxed in r²SCAN, and scaled to each other method's lattice. The cover has one atom in each repeat of the bare film, or 6.5 per nm². It's perfectly ordered, so it changes the bands but scatters nothing. Its atoms lie 4.2 Å apart, in rows that are 3.7 Å apart and run at 0° to [10-1] and 90° to [1-21]. Sizes are nominal. The ballistic conductance counts the open channels at 300 K, and isn't a resistivity. It hasn't been checked against measurements."], "members": [{"member": "0.78 nm, of Al5Ru4Cl", "r²SCAN": -2.66, "PBEsol": -2.52, "RPBE": -2.2}, {"member": "1.12 nm, of Al7Ru6Cl", "r²SCAN": -2.62, "PBEsol": -2.49, "RPBE": -2.17}], "agreement": {"margin": 0.03, "all methods": {"on_each_member's_sign": {"agree": 2, "disagree": 0}, "on_each_pair's_order": {"agree": 0, "disagree": 0, "too_close_to_tell": 1}}, "PBEsol against r²SCAN": {"on_each_member's_sign": {"agree": 2, "disagree": 0}, "on_each_pair's_order": {"agree": 0, "disagree": 0, "too_close_to_tell": 1}, "mean_difference": 0.135, "mean_absolute_difference_as_percent_of_the_mean_size": 5.1, "mean_absolute_difference_in_changes_between_members_as_percent_of_their_mean_size": 25.0}, "RPBE against r²SCAN": {"on_each_member's_sign": {"agree": 2, "disagree": 0}, "on_each_pair's_order": {"agree": 0, "disagree": 0, "too_close_to_tell": 1}, "mean_difference": 0.455, "mean_absolute_difference_as_percent_of_the_mean_size": 17.2, "mean_absolute_difference_in_changes_between_members_as_percent_of_their_mean_size": 25.0}}}]}